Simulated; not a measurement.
{"formula": "GdThB8", "space_group": "Cmmm", "property": "magnetic ground state among collinear orders", "method": {"name": "r²SCAN", "program": "dft", "known_error": "On compounds whose moments are Gd's in our tests, it told rightly whether a magnet has a net moment or is an antiferromagnet in 74 of 88, and gave a net moment to 14 of the 68 antiferromagnets. Its competing phases and elements may have used any of our builds. Put on one zero, their energies agreed within 0.13 meV per atom in nine of ten, but about one magnetic run in fifty ended in another state."}, "notes": ["The moments are spins alone, and a site's is that within a sphere whose radius is about 0.4 of its atom's shortest bond.", "The values with spin–orbit coupling rest on a further run, with no atom moved and the spins started along c. All the others leave it out.", "r²SCAN can choose the wrong magnetic order in a metal."], "caution": "Some of these results are doubtful; see the notes after them.", "structure": {"cell": {"a": 10.092, "b": 10.264, "c": 4.089}, "sites": [["Gd", "4i", 0, 0.1819, 0], ["Th", "4g", 0.3142, 0, 0], ["B", "4h", 0.0892, 0, 0.5], ["B", "4j", 0, 0.4119, 0.5], ["B", "8m", 0.25, 0.25, 0.2022], ["B", "8q", 0.1427, 0.3175, 0.5], ["B", "8q", 0.1811, 0.1437, 0.5]], "relaxed_in": "r²SCAN", "starting_structure": "a guess, made by putting other elements into another crystal's structure, and relaxing or resizing it with learned potentials"}, "values": {"magnetic_order": "antiferromagnetic", "kind_of_order_is_decided_in_this_method": true, "net_moment_μB_per_formula_unit": 0.0, "site_moments_μB": {"Gd": [6.98, -6.98]}, "with_spin_orbit": {"sizes_of_spin_moments_μB": {"Gd": 6.95}}, "without_it_on_the_same_k_points": {"sizes_of_spin_moments_μB": {"Gd": 6.98}}, "list_of_orders": [{"order": "the ground state's order (spins opposed in none of the Gd–Gd pairs at 3.74 Å, all at 4.09 Å and half at 5.24 Å)", "energy_meV_per_magnetic_atom": -11.7}, {"order": "spins opposed in all of the Gd–Gd pairs at 3.74 Å, all at 4.09 Å and half at 5.24 Å", "energy_meV_per_magnetic_atom": -10.4}, {"order": "spins opposed in all of the Gd–Gd pairs at 3.74 Å, all at 4.09 Å and none at 5.24 Å", "energy_meV_per_magnetic_atom": -9.1}, {"order": "spins opposed in none of the Gd–Gd pairs at 3.74 Å, all at 4.09 Å and none at 5.24 Å", "energy_meV_per_magnetic_atom": -8.1}, {"order": "parallel spins", "energy_meV_per_magnetic_atom": 0}]}, "ground_state": {"method": "r²SCAN", "program": "dft", "energy_above_hull_meV_per_atom": 2}, "notes_on_the_results": {"notes": ["By their coarse meshes of k-points, the list's energies can be several meV off.", "Spins are parallel out to 3.73 Å, and opposed in all of the Gd–Gd pairs at 4.09 Å and in half at 5.24 Å. The spins form (111) layers 1.3 to 2.3 Å apart, two up and two down.", "This is the lowest state found from 12 collinear starts. The list's distances and energies, per Gd, are from rougher runs with fewer k-points, on the structure relaxed from parallel spins. With the two compared states relaxed and with the full k-points, this state lies 8.9 meV per Gd below parallel spins. The list leaves out further states, from −8.0 up."]}}